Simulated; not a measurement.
{"series": "Reactions with GeH4 in the gas: exchange of ligands, by its Ge–H, at a precursor's CH3O", "what_changes": "the precursor, which may be a fragment of one or the product of its earlier exchanges, and may never have been made", "about": "These values are gathered from the members' own records, and the series may have further members that aren't given here. A pair of members is compared in the methods that have both. The methods disagree on it if two put it in opposite orders, each by more than any stated margin, and it's otherwise too close to tell if one is within that margin. Signs are counted likewise. A percentage is null where the mean size is within the margin. Agreement between methods doesn't show that they're right.", "quantities": [{"quantity": "the reaction's enthalpy at 298 K, in kJ/mol", "methods_and_checks": ["Single points in def2-TZVPD in PySCF, on ωB97X-D3(BJ) structures (or in a few cases ωB97X-V's) that the learned potential OrbMol-v2 proposed, with harmonic thermal terms. Each is one reaction of free molecules in the gas, which was listed by rule, and the pair may react faster in another way. Against measurements on small molecules, ωB97M-V missed three of our five marks. Its reaction enthalpies are off by 7 kJ/mol on average (8%) in 27 cases with no transition metal, which passed, and by 20 (24%) in 14 with one, which missed. Its 16 rates of abstraction are off threefold on average, which passed. Its 12 other rates are off twentyfold, and their changes between like cases by 106%, which missed. The worst are its only two of transition metals: Ti(NMe2)4 with NH3 is ten million times too slow, for no known reason, and Fe(CO)4 with H2, which changes spin, 20,000 times too fast. Its 20 activation energies are off by 7 kJ/mol (42%), which missed. In that order CCSD(T), which lacks that Ti case, is off by 6%, 16%, elevenfold, eightfold and 21%. Four more cases have no calculated rate. Nearly all the rates are of silanes and germanes, and none is of Mo, W, Ru, Rh or Ir, nor of an exchange between centres, a silylation, an addition to an oxo or a transfer of O."], "members": [{"member": "Hf(CH3O)4 + GeH4 → HfH(CH3O)3 + GeH3OCH3", "ωB97M-V": 136.9, "PW6B95-D3(BJ)": 141.5, "PBE0-D3(BJ)": 139.9, "r²SCAN-D4": 142.7}, {"member": "Si(OCH3)4 + GeH4 → SiH(OCH3)3 + GeH3OCH3", "ωB97M-V": 102.9, "PW6B95-D3(BJ)": 100.0, "PBE0-D3(BJ)": 99.5, "r²SCAN-D4": 102.8}], "agreement": {"margin": 4.0, "all methods": {"on_each_member's_sign": {"agree": 2, "disagree": 0}, "on_each_pair's_order": {"agree": 1, "disagree": 0}}, "PW6B95-D3(BJ) against ωB97M-V": {"on_each_member's_sign": {"agree": 2, "disagree": 0}, "on_each_pair's_order": {"agree": 1, "disagree": 0}, "mean_difference": 0.85, "mean_absolute_difference_as_percent_of_the_mean_size": 3.1, "mean_absolute_difference_in_changes_between_members_as_percent_of_their_mean_size": 22.1}, "PBE0-D3(BJ) against ωB97M-V": {"on_each_member's_sign": {"agree": 2, "disagree": 0}, "on_each_pair's_order": {"agree": 1, "disagree": 0}, "mean_difference": -0.2, "mean_absolute_difference_as_percent_of_the_mean_size": 2.7, "mean_absolute_difference_in_changes_between_members_as_percent_of_their_mean_size": 18.8}, "r²SCAN-D4 against ωB97M-V": {"on_each_member's_sign": {"agree": 2, "disagree": 0}, "on_each_pair's_order": {"agree": 1, "disagree": 0}, "mean_difference": 2.85, "mean_absolute_difference_as_percent_of_the_mean_size": 2.5, "mean_absolute_difference_in_changes_between_members_as_percent_of_their_mean_size": 17.4}}}]}